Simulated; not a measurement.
{"formula": "Pb3O2(TeO3)", "space_group": "Cmc2_1", "property": "orbital make-up of the electronic states", "method": {"name": "r²SCAN+rVV10, with Löwdin's projections of the states", "program": "our DFT code", "known_error": "In our tests on 61 crystals, our DFT code and VASP agreed within 0.05 eV on a centre and 1 point on a share nine times in ten, but another choice of orbitals often changes a share by 10 to 60% of itself, and typically moves a centre by 0.1 eV, or by 0.3 for an early metal's d and 0.7 for a metal's p."}, "notes": ["Our DFT code projects the states on free atoms' orbitals, made orthogonal by Löwdin's method, and our own script averages over energy, so counts and shares are approximate.", "A shell's centre is the mean energy of the middle 80% of its filled states, over all its element's atoms, and its marks are the means around their 10% and 90% points. Its count includes its share of the bonds, so a formally empty shell has one too.", "What a shell has below the lowest energy that is counted, as in the 2s bands of N, O and F, is left out, so its count can be short.", "Energies are from the valence-band top, and states are counted down to −12 eV, or −17 for Pb 6s and Te 5s. A shell may have gaps between its marks, so its centre is a mean and needn't be a level. Weight in a distant band can pull a mark far out, and the centre too.", "The shares of the highest filled and the lowest empty state are means over any states that are degenerate with them. Those within 0.3 eV can differ, since a flatter band nearby can outweigh that state.", "The rest of the states lies in shells that aren't named, such as most elements' outer s, or in no orbital, as between the atoms.", "These states are calculated without spin–orbit coupling, which would split Pb 6p and Te 5p.", "The remaining notes are on the crystal's structure and ground state.", "The gap in r²SCAN+rVV10 is typically 20 to 30% too narrow, by our tests."], "values": {"filled_shells": {"Pb 6s": {"electrons_per_atom": 1.7, "centre_eV": -5.75, "lower_mark_eV": -7.6, "upper_mark_eV": -0.8}, "Pb 6p": {"electrons_per_atom": 1.1, "centre_eV": -2.63, "lower_mark_eV": -5.3, "upper_mark_eV": -0.7}, "Te 5s": {"electrons_per_atom": 1.3, "centre_eV": -8.54, "lower_mark_eV": -9.9, "upper_mark_eV": -1.2}, "Te 5p": {"electrons_per_atom": 2.0, "centre_eV": -4.37, "lower_mark_eV": -6.3, "upper_mark_eV": -1.6}, "O 2p": {"electrons_per_atom": 4.9, "centre_eV": -2.61, "lower_mark_eV": -6.0, "upper_mark_eV": -0.9}}, "shares_within_0.3_eV_of_the_valence_band_top_percent": {"O 2p": 62, "Pb 6s": 21, "Pb 6p": 12, "Te 5s": 2, "Te 5p": 1, "the rest": 2}, "shares_within_0.3_eV_of_the_conduction_band_bottom_percent": {"Pb 6p": 39, "Te 5p": 22, "O 2p": 22, "Pb 6s": 2, "the rest": 14}, "shares_of_the_highest_filled_state_percent": {"O 2p": 64, "Pb 6s": 23, "Pb 6p": 9, "Te 5p": 1, "the rest": 2}, "shares_of_the_lowest_empty_state_percent": {"Pb 6p": 41, "O 2p": 25, "Te 5p": 18, "Pb 6s": 1, "the rest": 15}}, "structure": {"cell": {"a": 10.808, "b": 10.9, "c": 5.742}, "sites": [["Pb", "4a", 0, 0.1166, 0], ["Pb", "8b", 0.2404, 0.1116, 0.4913], ["Te", "4a", 0, 0.3737, 0.5546], ["O", "4a", 0, 0.2149, 0.4341], ["O", "8b", 0.1314, 0.004, 0.2242], ["O", "8b", 0.1332, 0.4394, 0.3849]], "relaxed_in": "r²SCAN+rVV10", "starting_structure": "a guess, made by putting other elements into another crystal's structure, and relaxing or resizing it with learned potentials"}, "ground_state": {"method": "r²SCAN+rVV10", "program": "our DFT code", "energy_above_hull_meV_per_atom": 4, "magnetic_order": "none"}, "run_times": {"this_property": ["Our DFT code, r²SCAN+rVV10 single point with density of states (18 atoms, 80 k-points, 640-point k-mesh for the density of states): 61 s on 16 vCPUs (AMD EPYC)."]}}